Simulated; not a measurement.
{"material": "amorphous Si₆₆Al₃₄ oxynitride with 32% N", "family": "silicate, aluminate and oxynitride glasses", "design": {"Al": 34, "Mg": 0, "Sr": 0, "La": 0, "Y": 0, "Sc": 0, "Ta": 0, "Ti": 0, "nitrogen": 32}, "nominal_atomic_percent": {"Si": 25.61, "Al": 13.19, "O": 41.62, "N": 19.59}, "method": "One small cell of this glass, which a learned potential quenched from the melt. r²SCAN in the DFT code relaxed the atoms without spin, in a cell whose volume the potential had set, and HSE06 was run on the result. A gap lies between a cell's highest filled and lowest empty levels at Γ, so tail and defect states count. The formation energy is from the elements' crystals and O₂ and N₂ molecules, with no correction. The quench is many orders of magnitude faster than any real melt's, and the glass has no hydrogen or pores, so a deposited film may be denser or lighter. This composition may crystallise, unmix or lose nitrogen when it is really melted.", "check_against_measurements": "None of these values has been checked against measurements.", "atoms_in_the_cell": {"Al": 11, "N": 15, "O": 34, "Si": 20}, "shows_crystalline_order": false, "formation_energy_ev_per_atom": -2.316, "r2scan_gap_ev": 3.488, "hse06_gap_ev": 4.408, "relaxation": {"converged": true, "steps": 7, "energy_change_ev": -0.119, "largest_force_left_ev_per_angstrom": 0.043}, "structure_from_the_learned_potential": {"cubic_cell_side_angstrom": 9.956, "positions_angstrom": {"Al": [[0.897, 2.817, 2.507], [4.432, 0.209, 4.008], [3.249, 7.637, 4.136], [8.515, 1.802, 0.885], [7.753, 6.148, 4.839], [6.752, 8.114, 0.274], [1.611, 5.283, 4.651], [5.492, 0.772, 1.033], [9.509, 5.005, 2.095], [7.106, 3.159, 5.49], [2.538, 9.362, 8.671]], "N": [[8.785, 9.702, 6.556], [0.749, 9.328, 5.075], [6.858, 1.735, 0.068], [3.315, 7.037, 2.193], [5.697, 0.669, 2.882], [4.295, 0.989, 5.659], [0.852, 4.742, 6.257], [7.344, 2.242, 7.218], [6.988, 3.241, 3.38], [0.587, 8.869, 2.373], [5.188, 8.91, 0.624], [9.029, 6.884, 5.933], [8.437, 0.821, 2.484], [6.228, 4.362, 8.821], [3.591, 5.641, 4.522]], "O": [[7.168, 6.902, 9.119], [8.872, 5.155, 8.283], [8.166, 5.595, 3.201], [6.258, 9.563, 6.833], [8.336, 8.417, 3.983], [1.106, 3.219, 8.492], [3.435, 4.175, 2.22], [5.623, 5.535, 2.434], [9.857, 1.264, 9.874], [1.131, 9.389, 7.705], [6.081, 6.115, 5.223], [1.829, 2.809, 0.943], [2.536, 8.246, 0.061], [4.584, 6.462, 9.769], [9.373, 3.25, 1.65], [4.551, 8.509, 5.032], [2.925, 9.377, 3.483], [0.66, 1.864, 6.353], [3.58, 4.175, 9.494], [1.389, 1.48, 3.402], [4.862, 2.249, 8.026], [7.791, 4.99, 0.944], [8.135, 4.57, 5.767], [2.508, 1.07, 9.15], [1.509, 6.95, 3.915], [0.851, 4.371, 3.337], [4.317, 5.551, 7.254], [5.282, 3.634, 5.741], [7.308, 1.366, 4.97], [8.04, 8.295, 1.353], [2.908, 3.194, 6.456], [3.826, 8.881, 7.608], [0.547, 6.264, 1.441], [4.276, 1.99, 0.984]], "Si": [[1.34, 9.854, 3.575], [1.414, 7.341, 2.232], [6.406, 2.585, 8.609], [1.347, 3.252, 6.9], [4.034, 5.54, 2.801], [1.267, 1.981, 9.517], [3.958, 7.747, 0.631], [3.434, 3.277, 0.854], [6.987, 4.642, 2.449], [4.695, 9.453, 6.429], [0.469, 0.26, 6.535], [9.296, 5.379, 6.709], [4.307, 2.418, 6.518], [4.69, 5.156, 8.804], [7.078, 1.504, 3.294], [7.553, 5.357, 9.246], [7.431, 0.706, 6.543], [9.205, 8.471, 5.407], [8.795, 9.105, 2.499], [4.816, 5.296, 5.73]]}}, "structure_relaxed_by_dft": {"cubic_cell_side_angstrom": 9.956, "positions_angstrom": {"Al": [[0.881, 2.816, 2.512], [4.432, 0.24, 4.026], [3.269, 7.652, 4.124], [8.513, 1.788, 0.883], [7.757, 6.142, 4.847], [6.777, 8.124, 0.266], [1.612, 5.293, 4.653], [5.492, 0.764, 1.056], [9.513, 5.011, 2.081], [7.124, 3.146, 5.52], [2.499, 9.377, 8.675]], "N": [[8.786, 9.715, 6.5], [0.779, 9.337, 5.069], [6.853, 1.71, 0.081], [3.322, 7.048, 2.18], [5.704, 0.657, 2.894], [4.266, 0.974, 5.693], [0.857, 4.752, 6.265], [7.348, 2.241, 7.228], [6.979, 3.238, 3.374], [0.614, 8.886, 2.36], [5.205, 8.907, 0.586], [9.043, 6.883, 5.917], [8.447, 0.835, 2.496], [6.223, 4.348, 8.83], [3.593, 5.623, 4.51]], "O": [[7.149, 6.895, 9.116], [8.854, 5.145, 8.285], [8.161, 5.6, 3.201], [6.25, 9.56, 6.858], [8.364, 8.413, 3.953], [1.047, 3.213, 8.487], [3.44, 4.184, 2.176], [5.621, 5.544, 2.437], [9.853, 1.246, 9.885], [1.098, 9.429, 7.711], [6.081, 6.103, 5.23], [1.81, 2.813, 0.937], [2.532, 8.264, 0.08], [4.547, 6.441, 9.761], [9.369, 3.264, 1.641], [4.525, 8.5, 5.074], [2.949, 9.376, 3.456], [0.678, 1.88, 6.328], [3.577, 4.135, 9.458], [1.435, 1.49, 3.395], [4.873, 2.212, 8.04], [7.777, 4.984, 0.945], [8.14, 4.574, 5.774], [2.501, 1.094, 9.136], [1.534, 6.955, 3.913], [0.844, 4.374, 3.348], [4.321, 5.559, 7.248], [5.287, 3.622, 5.758], [7.28, 1.38, 4.98], [8.079, 8.319, 1.322], [2.915, 3.2, 6.499], [3.82, 8.886, 7.655], [0.558, 6.268, 1.442], [4.266, 1.978, 1.018]], "Si": [[1.366, 9.862, 3.57], [1.426, 7.352, 2.216], [6.404, 2.565, 8.623], [1.347, 3.255, 6.909], [4.031, 5.535, 2.781], [1.246, 1.975, 9.515], [3.969, 7.757, 0.604], [3.413, 3.251, 0.838], [6.986, 4.642, 2.46], [4.682, 9.441, 6.467], [0.463, 0.281, 6.517], [9.294, 5.389, 6.716], [4.308, 2.404, 6.543], [4.68, 5.14, 8.804], [7.08, 1.499, 3.314], [7.537, 5.357, 9.246], [7.422, 0.695, 6.545], [9.227, 8.477, 5.373], [8.821, 9.124, 2.48], [4.816, 5.275, 5.725]]}}, "run_times": ["a learned potential's quench at 7 K/ps in LAMMPS, 4 melts to a run, 4 runs (400 to 402 atoms): 5,025 to 5,134 s each on 4 vCPUs (AMD EPYC).", "a learned potential's quench of 6 small cells in LAMMPS (80 atoms): 228 s on 4 vCPUs (AMD EPYC).", "r²SCAN relaxation, 6 runs (77 to 80 atoms): 15 to 81 s each on 16 vCPUs (AMD EPYC, Intel Xeon).", "r²SCAN single point, 6 runs (77 to 80 atoms): 7 to 23 s each on 16 vCPUs (AMD EPYC, Intel Xeon).", "HSE06 single point, 6 runs (77 to 80 atoms): 21 to 90 s each on 16 vCPUs (AMD EPYC, Intel Xeon)."]}